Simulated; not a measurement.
{"formula": "Sr4PtI4", "space_group": "C2/m", "property": "Bader charges", "method": {"name": "r²SCAN+rVV10, with Bader's analysis of the density", "program": "our DFT code", "known_error": "In our tests on over 100 crystals, our DFT code's and VASP's mean charges of an element differed by 0.01 e in the median, and by about 0.3 e at most, in perchlorates, where our DFT code's match a calculation with all the electrons."}, "notes": ["Sites are numbered by element in the order of the structure's list, and are given only where an element's atoms differ by 0.05 e or more.", "A Bader charge is not an oxidation state: in a salt it's usually smaller, and in an alloy it also counts how the atoms share the space.", "Our own script averages the atoms' charges, and gives any maximum of the density on a bond between two like atoms of a non-metal or metalloid to those atoms.", "Electrons between the atoms, as in an electride, count as an atom's unless the density has a maximum there.", "The values leave out spin–orbit coupling.", "The remaining notes are on the crystal's structure and ground state.", "Without a U, r²SCAN+rVV10 can turn an insulating oxide or halide with moments into a metal.", "r²SCAN+rVV10 can give a metal moments that are too large, or that the real one lacks, and can choose the wrong order."], "structure": {"cell": {"a": 15.77, "b": 4.474, "c": 11.457, "beta": 120.38}, "sites": [["Sr", "4i", 0.1826, 0, 0.2765], ["Sr", "4i", 0.4196, 0, 0.0872], ["Pt", "2a", 0, 0, 0], ["I", "4i", 0.1898, 0, 0.7973], ["I", "4i", 0.3934, 0, 0.5794]], "relaxed_in": "r²SCAN+rVV10", "starting_structure": "a guess, made by putting other elements into another crystal's structure, and relaxing or resizing it with learned potentials"}, "values": {"mean_charges_e": {"Sr": 1.42, "Pt": -2.34, "I": -0.83}, "charges_of_unlike_sites_e": {"Sr1": 1.45, "Sr2": 1.38}, "mean_basin_volumes_Å3": {"Sr": 21.0, "Pt": 48.6, "I": 53.4}}, "ground_state": {"method": "r²SCAN+rVV10", "program": "our DFT code", "energy_above_hull_meV_per_atom": 8, "magnetic_order": "antiferromagnetic"}, "notes_on_the_results": {"notes": ["The remaining notes are on the crystal's structure and ground state.", "Spin–orbit coupling takes the ground state's density of states at the Fermi level from 0.21 to 0.28 per eV per atom."]}, "run_times": {"this_property": ["Our DFT code, r²SCAN+rVV10 single point with Bader charges (18 atoms, 144 k-points, spin-polarised): 5.9 min on 16 vCPUs (Intel Xeon)."]}}